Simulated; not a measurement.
{"what": "One He atom of 25 eV hits fluorinated monoclinic HfO₂(-111), with 18.3 F per nm², along the normal, as an ion from a plasma would", "aimed_at": "point 1 of an evenly scattered sequence", "series": "Other records change one of the energy, the projectile, the angle, the aim and the surface.", "method": "Born–Oppenheimer dynamics on r²SCAN forces from plane-wave PAW DFT in VASP, at a cutoff of 400 eV, with the PAW files F_GW_new, Hf_sv_GW, O_GW_new and He_GW, the Γ point, Gaussian smearing of 0.08 eV and no dipole correction. Our script moved the atoms by velocity Verlet, with a varying time step. The slab was relaxed in r²SCAN, to forces of 0.04 eV/Å, and starts at rest, with no thermal or zero-point motion. The He arrives as a neutral atom with 25 eV far from the surface, and stands for an ion that has been neutralised on its way in. The atoms at the slab's back are on weak springs, with friction and a mass of at least 16 daltons, so that they take up the shock as a deep solid would. Atoms over 4.6 Å to the side of the first contact have a weaker friction, which takes up what would have spread sideways, unless the projectile has touched them or they're off their sites. Spin-polarised states are tried as atoms come loose. They're also tried every 70 steps while a bond is broken. From 122 fs on, up to 32 more trials come every four steps while a recoil of B, C, N, O, S, Se, Mo or W that has been torn from its bonds has no moment, or has come back with a high spin (when a lower one is tried), and up to 20 of them every ten steps while a bond is broken and there's no spin. A torn recoil counts as loose. If a trial's state is lower, and the atom or group that gains the moment is loose, that gets the difference back as motion, having been pulled back by too high a state. Otherwise the difference is lost. Whatever comes clear of the slab is taken out of the cell, and its energy is corrected for the rest of its way by calculating it and the slab apart. The run ends 60 fs after the last atom had 1 eV or was on its way out, or at a limit of time or steps. It goes on for up to 510 fs after the hardest collision while a halogen, or a projectile heavier than He, is driven in and most of the energy is potential, since it may then rebound. If a bond has changed, an atom other than H is over 2 Å from its place, or the slab has gained or lost an atom, it's then relaxed with its back held, which is a sudden quench.", "surface": "The slab was cut from the bulk crystal, with 3 trilayers, of which the lowest is held. Some of the top layer's O were each exchanged for two F, at places that were sought with the learned potential PET-MAD and ranked in r²SCAN+rVV10. That layer is an oxyfluoride, with about a quarter of the F below the surface. Its back has the same ending, which is held too. The cell is Hf₃₆O₄₈F₄₈, over 131 Å², and 10.8 Å thick. Here only 45 atoms count as its back, and the rest are free.", "known_errors": "This is one trajectory, and no yield or mean. The first collision changes smoothly with the aim and the energy, but what leaves and what damage stays can change wholly with a shift of a few tenths of an Å, as a real surface's vibrations would bring. The surface is undamaged, where one under a plasma is soon disordered. The electrons stay in their ground state, so an ion's neutralisation energy and any heating of the electrons are left out. Along the part of its path that lies no more than 1 Å outside the slab, Lindhard and Scharff's formula puts the projectile's loss to them at 5.2 eV (21% of its energy), which is only a rough guide for so slow an atom, and ignores the slab's gap, which should lessen it. The usual cells' sizes and frictions were tested with the learned potential NEP89 and a ZBL repulsion, on 780 impacts of Ar at 25 to 75 eV on 13 surfaces, against cells of about 800 to 1,500 atoms, which for the amorphous ones were wider but no deeper. The projectile's fate was the same in 97%, and the energy that it kept differed by a mean 0.4% of the impact's. Where either cell lost an atom off its top, both lost as many in about 70%. The counts of broken bonds differed by 28% of their mean. This sort of impact hasn't been checked against measurements.", "doubts": ["Some of these results are doubtful; see the notes after them."], "depths": "Depths count down from the host's top, which is the highest atom of its own elements in the slab at rest, outside any loose molecule, and are negative above that. Bonds are judged by distance.", "first_atoms_near_the_line_of_flight_in_r²SCAN": [{"atom": "F", "depth_Å": -0.96, "off_the_line_by_Å": 1.14, "bonded_to": "2 Hf", "its_shortest_bond_Å": 2.0, "Bader_charge_e": -0.71}, {"atom": "Hf", "depth_Å": 0.48, "off_the_line_by_Å": 1.3, "bonded_to": "3 O and 4 F", "its_shortest_bond_Å": 1.96, "Bader_charge_e": 2.69}, {"atom": "O", "depth_Å": 0.09, "off_the_line_by_Å": 1.92, "bonded_to": "3 Hf", "its_shortest_bond_Å": 1.96, "Bader_charge_e": -1.25}, {"atom": "F", "depth_Å": 1.08, "off_the_line_by_Å": 0.93, "bonded_to": "3 Hf", "its_shortest_bond_Å": 2.13, "Bader_charge_e": -0.78}], "outcome_in_r²SCAN": "The He hasn't left by the end, when it's 5.5 Å beneath the host's top, with 0.3 eV of kinetic energy. Once relaxed it lies 5.1 Å beneath the host's top, 1.86 Å from the nearest F. Nothing leaves within 314 fs. Once relaxed, atoms of the slab that have moved by over 1 Å: none. The furthest move is 0.74 Å. Bonds between its remaining atoms that are broken: 1 Hf–F. New ones: none.", "the_trajectory_in_r²SCAN": {"fs": 314, "steps": 313, "the_projectile's_greatest_depth_Å": 6.48, "its_closest_approaches_Å": {"F": 1.27, "Hf": 1.28, "O": 1.08}, "greatest_kinetic_energy_of_one_of_the_slab's_atoms_eV": {"O": {"in_the_trajectory": 3.24, "from_a_head-on_collision_of_two_free_atoms": 16.01}, "Hf": {"in_the_trajectory": 0.51, "from_a_head-on_collision_of_two_free_atoms": 2.15}, "F": {"in_the_trajectory": 1.01, "from_a_head-on_collision_of_two_free_atoms": 14.37}}, "where_the_energy_is_at_the_end_eV": {"the_motion_of_all_that_left": 0.0, "the_motion_of_all_that_stayed": 5.09, "potential_energy": 7.06, "taken_up_by_friction": 13.52, "lost_by_the_total's_error": -0.67}, "some_steps": {"columns": ["fs", "the projectile's depth, Å", "its kinetic energy, eV", "its nearest atom, Å", "the slab's kinetic energy, eV", "the potential energy, eV"], "rows": [[0.4, -3.5, 24.99, "F 2.79", 0.0, 0.01], [2.2, -2.85, 24.93, "F 2.21", 0.0, 0.08], [4.1, -2.2, 24.22, "F 1.69", 0.0, 0.78], [6.1, -1.56, 21.37, "F 1.32", 0.07, 3.58], [8.1, -0.92, 20.45, "F 1.35", 0.54, 4.02], [10.2, -0.32, 20.9, "O 1.69", 0.87, 3.23], [12.3, 0.26, 19.47, "O 1.54", 0.97, 4.57], [14.4, 0.84, 19.34, "F 1.59", 1.12, 4.54], [34.6, 4.47, 4.48, "Hf 1.28", 3.74, 16.81], [43.3, 5.88, 8.89, "Hf 1.68", 6.25, 9.79], [107.4, 5.94, 1.86, "F 1.47", 6.15, 11.55], [182.8, 4.82, 1.09, "O 1.51", 5.63, 9.51], [312.8, 5.45, 0.35, "F 1.68", 4.85, 7.0]]}}, "the_hardest_collision": {"about": "The step with the greatest force on the projectile, before anything had left. Its potential energy counts from the slab at rest and the projectile far away, and is a single point in each method on r²SCAN's structures.", "fs": 34.6, "depth_Å": 4.47, "nearest_atom": "Hf", "distance_Å": 1.28, "r²SCAN_force_eV_per_Å": 27.3, "the_projectile's_kinetic_energy_eV": 4.48, "potential_energy_eV": {"r²SCAN": 16.81, "r²SCAN+rVV10": 16.74, "PBEsol": 16.03, "RPBE": 17.14}, "the_methods'_spread": "1.11 eV, which is 4% of the impact's energy"}, "afterwards": {"about": "The slab was relaxed in r²SCAN to forces of 0.06 eV/Å, which can leave a few tenths of an eV of strain. The lasting energy is that of this slab over the untouched slab's and the free projectile's. The other methods' are single points on r²SCAN's structures.", "lasting_energy_eV (negative is downhill)": {"r²SCAN": 1.79, "r²SCAN+rVV10": 1.76, "PBEsol": 1.71, "RPBE": 1.88}, "methods_on_its_sign": "they agree", "the_projectile's_place": "-1.67 0.95 -5.12"}, "starting_structure": {"about": "36 atoms at and beneath the first contact, relaxed in r²SCAN. All places are in Cartesian Å, with x and y from the aim, and z from the host's top. The line of flight crosses x = y = 0 at z = 3.78.", "cell": [[11.87, 0.0, 0.0], [-4.945, 11.033, 0.0], [0.0, 0.0, 24.8]], "r²SCAN_gap_on_these_k-points_eV": 5.22, "atoms": ["F -0.35 3.53 1.78", "F 1.84 -3.21 1.19", "F -3.76 0.47 1.19", "F 0.22 -1.12 0.96", "F 2.80 -0.61 0.89", "F -2.80 3.07 0.89", "F 1.07 1.84 0.64", "F -2.29 -2.15 0.33", "F 3.97 1.53 0.33", "Hf -0.69 3.01 0.00", "Hf -1.35 -4.34 0.00", "O -1.52 1.18 -0.09", "Hf 1.99 -2.06 -0.30", "Hf -3.61 1.62 -0.29", "Hf -1.10 -0.69 -0.48", "F -0.04 -2.76 -0.73", "F 0.62 4.60 -0.72", "Hf 2.21 1.47 -0.98", "Hf -4.06 -2.20 -0.98", "F 0.90 -0.24 -1.08", "O -3.17 -0.35 -1.21", "O 3.09 3.33 -1.21", "O 3.35 -0.26 -1.43", "O -2.25 3.42 -1.43", "O 0.46 2.26 -1.71", "O -1.10 -1.10 -2.42", "O 1.71 -2.06 -2.73", "O -3.90 1.61 -2.73", "O 2.50 1.56 -3.08", "Hf -2.79 -0.16 -3.35", "O -1.51 1.39 -3.54", "Hf 2.99 -0.50 -3.55", "Hf 0.44 2.02 -3.77", "Hf -0.03 -2.00 -3.97", "O 0.94 -0.04 -4.25", "O -1.72 -1.06 -4.89"]}, "notes_on_the_results": {"doubts": ["The total energy rose by up to 0.67 eV (3% of the impact's energy)."]}, "run_times": ["r²SCAN relaxation in VASP (132 atoms): 1,731 s on 32 vCPUs (AMD EPYC).", "single points of a free atom or molecule in VASP, in several spin states (r²SCAN) (1 atoms): 33 s on 16 vCPUs (AMD EPYC).", "a leg of a r²SCAN trajectory in VASP, 5 runs (133 atoms): 6,059 to 7,325 s each on 32 vCPUs (AMD EPYC, Intel Xeon).", "single points in VASP (r²SCAN, r²SCAN+rVV10, PBEsol, RPBE), 3 runs (132 to 133 atoms): 383 to 621 s each on 32 vCPUs (AMD EPYC).", "single points of a free atom or molecule in VASP, in several spin states (r²SCAN, r²SCAN+rVV10, PBEsol, RPBE) (1 atoms): 79 s on 16 vCPUs (AMD EPYC).", "r²SCAN relaxation in VASP, after an impact (133 atoms): 3,288 s on 32 vCPUs (AMD EPYC).", "r²SCAN single point in VASP, with Bader's charges by critic2 (132 atoms): 262 s on 32 vCPUs (AMD EPYC)."]}